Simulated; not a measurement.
{"formula": "Fr4InSbCl12", "space_group": "P4/mmm", "property": "orbital make-up of the electronic states", "method": {"name": "r²SCAN+rVV10, with Löwdin's projections of the states", "program": "our DFT code", "known_error": "In our tests on 61 crystals, our DFT code and VASP agreed within 0.05 eV on a centre and 1 point on a share nine times in ten, but another choice of orbitals often changes a share by 10 to 60% of itself, and typically moves a centre by 0.1 eV, or by 0.3 for an early metal's d and 0.7 for a metal's p."}, "notes": ["Our DFT code projects the states on free atoms' orbitals, made orthogonal by Löwdin's method, and our own script averages over energy, so counts and shares are approximate.", "A shell's centre is the mean energy of the middle 80% of its filled states, over all its element's atoms, and its marks are the means around their 10% and 90% points. Its count includes its share of the bonds, so a formally empty shell has one too.", "Energies are from the valence-band top, and states are counted down to −17 eV. A shell may have gaps between its marks, so its centre is a mean and needn't be a level. Weight in a distant band can pull a mark far out, and the centre too.", "The shares of the highest filled and the lowest empty state are means over any states that are degenerate with them. Those within 0.3 eV can differ, since a flatter band nearby can outweigh that state.", "The rest of the states lies in shells that aren't named, such as most elements' outer s, or in no orbital, as between the atoms. Most metals' empty p shells aren't projected on, so their neighbours' counts and shares take in part of that weight.", "These states are calculated without spin–orbit coupling, which would split In 5p and Sb 5p.", "The remaining notes are on the crystal's structure and ground state.", "Nearly all the compounds of Fr from which the hull is built are copies of like elements' compounds, so a missing competing phase is likelier than usual.", "The gap of a halide in r²SCAN+rVV10 is typically 25 to 35% too narrow, by our tests."], "values": {"filled_shells": {"In 5s": {"electrons_per_atom": 0.8, "centre_eV": -5.41, "lower_mark_eV": -13.6, "upper_mark_eV": -4.0}, "In 5p": {"electrons_per_atom": 1.4, "centre_eV": null, "lower_mark_eV": null, "upper_mark_eV": -1.9}, "Sb 5s": {"electrons_per_atom": 1.3, "centre_eV": -11.05, "lower_mark_eV": -16.4, "upper_mark_eV": -8.9}, "Sb 5p": {"electrons_per_atom": 2.2, "centre_eV": null, "lower_mark_eV": null, "upper_mark_eV": -4.7}, "Cl 3p": {"electrons_per_atom": 5.5, "centre_eV": -1.63, "lower_mark_eV": -4.1, "upper_mark_eV": -0.3}}, "shares_within_0.3_eV_of_the_valence_band_top_percent": {"Cl 3p": 98, "the rest": 2}, "shares_within_0.3_eV_of_the_conduction_band_bottom_percent": {"Cl 3p": 63, "Sb 5s": 33, "the rest": 4}, "shares_of_the_highest_filled_state_percent": {"Cl 3p": 100}, "shares_of_the_lowest_empty_state_percent": {"Cl 3p": 60, "Sb 5s": 32, "In 5s": 1, "the rest": 7}}, "structure": {"cell": {"a": 7.407, "c": 10.345}, "sites": [["Fr", "4i", 0, 0.5, 0.2313], ["In", "1a", 0, 0, 0], ["Sb", "1d", 0.5, 0.5, 0.5], ["Cl", "2g", 0, 0, 0.247], ["Cl", "2h", 0.5, 0.5, 0.2686], ["Cl", "4j", 0.2418, 0.2418, 0], ["Cl", "4k", 0.271, 0.271, 0.5]], "relaxed_in": "r²SCAN+rVV10", "starting_structure": "a guess, made by putting other elements into another crystal's structure, with its cell estimated from like compounds, by learned potentials and a fit to DFT's volumes"}, "ground_state": {"method": "r²SCAN+rVV10", "program": "our DFT code", "energy_above_hull_meV_per_atom": 0, "magnetic_order": "none"}, "notes_on_the_results": {"notes": ["Part of In 5p lies far down, among the s bands, which pull its lower mark down to −13.3 eV, and can pull its centre too, which comes out at −6.66 eV, so neither is given as a value.", "Part of Sb 5p lies far down, among the s bands, which pull its lower mark down to −15.2 eV, and can pull its centre too, which comes out at −8.00 eV, so neither is given as a value."]}, "run_times": {"this_property": ["Our DFT code, r²SCAN+rVV10 single point with density of states (18 atoms, 48 k-points, 384-point k-mesh for the density of states): 57 s on 16 vCPUs (Intel Xeon)."]}}